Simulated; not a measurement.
{"series": "Adsorption of AlMe2Cl on hydroxylated HfO₂, beyond DFT", "what_changes": "its form and face", "about": "These values are gathered from the members' own records, and the series may have further members that aren't given here. A pair of members is compared in the methods that have both. The methods disagree on it if two put it in opposite orders, each by more than any stated margin, and it's otherwise too close to tell if one is within that margin. Signs are counted likewise. A percentage is null where the mean size is within the margin. Agreement between methods doesn't show that they're right.", "quantities": [{"quantity": "adsorption energy, in eV", "methods_and_checks": ["Plane-wave PAW DFT, with one adsorbate in a periodic slab's cell. A learned potential proposed the poses, r²SCAN+rVV10 relaxed the best, and the other functionals took its lowest structure, which they relaxed again on metals and left as it was elsewhere, so another form may be lower in them. Each value is for the lowest structure found in which the adsorbate stays whole, counted from the clean slab and the free adsorbate, and is negative for binding. A member that reacted in every start, or in effect in its lowest structure, is missing. Reactions weren't searched for and no barrier was calculated, so a member with no remark on a lower product may be only metastable too. Members can also differ in their cell, as each one's coverage shows, and unlike surfaces in their slab's thickness and in how fully they're ended. The methods beyond DFT are single points on r²SCAN+rVV10's structures. The RPA takes the whole slab and PBEsol's orbitals, and rSE adds renormalised single excitations. A CCSD(T)-corrected value is RPA+rSE's on the slab, or failing that r²SCAN+rVV10's, plus CCSD(T)'s difference from it on a capped cluster."], "members": [{"member": "hydroxylated monoclinic HfO₂(-111), with 2.3 terminal OH and 2.3 bridging OH per nm²", "note": "0.8 per nm²; Cl bonded to the surface's Hf at 2.68 Å; counted from the monomer, though its vapour can be largely dimers; in r²SCAN+rVV10 its class is unchecked against measurements; in RPA+rSE its class is unchecked against measurements", "RPA+rSE": -2.33, "RPA": -2.19, "r²SCAN+rVV10": -2.45, "rev-vdW-DF2": -2.07, "RPBE-D3": -1.95, "HSE06-D3": -2.59, "ωB97M-V": -2.46}, {"member": "hydroxylated monoclinic HfO₂(001), with 7.6 bridging OH per nm²", "note": "0.9 per nm²; Al bonded to the surface's O at 1.82 Å; counted from the monomer, though its vapour can be largely dimers; in r²SCAN+rVV10 its class is unchecked against measurements; in RPA+rSE its class is unchecked against measurements", "RPA+rSE": -2.2, "RPA": -2.01, "r²SCAN+rVV10": -2.28, "rev-vdW-DF2": -1.92, "RPBE-D3": -1.75, "HSE06-D3": -2.4, "ωB97M-V": -2.32}, {"member": "amorphous HfO₂ with 6.7 OH per nm²", "note": "0.8 per nm²; Al bonded to the surface's O at 1.83 Å, hydrogen-bonded; counted from the monomer, though its vapour can be largely dimers; in r²SCAN+rVV10 its class is unchecked against measurements; in RPA+rSE its class is unchecked against measurements", "RPA+rSE": -2.05, "RPA": -1.92, "r²SCAN+rVV10": -2.18, "rev-vdW-DF2": -1.88, "RPBE-D3": -1.82, "HSE06-D3": -2.29, "ωB97M-V": -2.12}], "agreement": {"margin": 0.05, "all methods": {"on_each_member's_sign": {"agree": 3, "disagree": 0}, "on_each_pair's_order": {"agree": 2, "disagree": 1}}, "RPA against RPA+rSE": {"on_each_member's_sign": {"agree": 3, "disagree": 0}, "on_each_pair's_order": {"agree": 3, "disagree": 0}, "mean_difference": 0.153, "mean_absolute_difference_as_percent_of_the_mean_size": 7.0, "mean_absolute_difference_in_changes_between_members_as_percent_of_their_mean_size": 21.4}, "r²SCAN+rVV10 against RPA+rSE": {"on_each_member's_sign": {"agree": 3, "disagree": 0}, "on_each_pair's_order": {"agree": 3, "disagree": 0}, "mean_difference": -0.11, "mean_absolute_difference_as_percent_of_the_mean_size": 5.0, "mean_absolute_difference_in_changes_between_members_as_percent_of_their_mean_size": 17.9}, "rev-vdW-DF2 against RPA+rSE": {"on_each_member's_sign": {"agree": 3, "disagree": 0}, "on_each_pair's_order": {"agree": 2, "disagree": 0, "too_close_to_tell": 1}, "mean_difference": 0.237, "mean_absolute_difference_as_percent_of_the_mean_size": 10.8, "mean_absolute_difference_in_changes_between_members_as_percent_of_their_mean_size": 39.3}, "RPBE-D3 against RPA+rSE": {"on_each_member's_sign": {"agree": 3, "disagree": 0}, "on_each_pair's_order": {"agree": 2, "disagree": 1}, "mean_difference": 0.353, "mean_absolute_difference_as_percent_of_the_mean_size": 16.1, "mean_absolute_difference_in_changes_between_members_as_percent_of_their_mean_size": 78.6}, "HSE06-D3 against RPA+rSE": {"on_each_member's_sign": {"agree": 3, "disagree": 0}, "on_each_pair's_order": {"agree": 3, "disagree": 0}, "mean_difference": -0.233, "mean_absolute_difference_as_percent_of_the_mean_size": 10.6, "mean_absolute_difference_in_changes_between_members_as_percent_of_their_mean_size": 21.4}, "ωB97M-V against RPA+rSE": {"on_each_member's_sign": {"agree": 3, "disagree": 0}, "on_each_pair's_order": {"agree": 3, "disagree": 0}, "mean_difference": -0.107, "mean_absolute_difference_as_percent_of_the_mean_size": 4.9, "mean_absolute_difference_in_changes_between_members_as_percent_of_their_mean_size": 21.4}}}]}